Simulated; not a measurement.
{"formula": "Ba3In2", "space_group": "P4_32_12", "property": "orbital make-up of the electronic states", "method": {"name": "r²SCAN, with Löwdin's projections of the states", "program": "our DFT code", "known_error": "In our tests on 61 crystals, our DFT code and VASP agreed within 0.05 eV on a centre and 1 point on a share nine times in ten, but another choice of orbitals often changes a share by 10 to 60% of itself, and typically moves a centre by 0.1 eV, or by 0.3 for an early metal's d and 0.7 for a metal's p."}, "notes": ["Our DFT code projects the states on free atoms' orbitals, made orthogonal by Löwdin's method, and our own script averages over energy, so counts and shares are approximate.", "A shell's centre is the mean energy of the middle 80% of its filled states, over all its element's atoms, and its marks are the means around their 10% and 90% points. Its count includes its share of the bonds, so a formally empty shell has one too.", "Energies are from the Fermi level, and states are counted down to −17 eV. A shell may have gaps between its marks, so its centre is a mean and needn't be a level. Weight in a distant band can pull a mark far out, and the centre too.", "Densities of states are of both spins, and are converged to about 5%, except beside narrow peaks and in dips. Those at the Fermi level are averaged over about 0.1 eV, so beside a steep edge they take in its tail.", "The rest of the states lies in shells that aren't named, such as most elements' outer s, or in no orbital, as between the atoms. Most metals' empty p shells aren't projected on, so their neighbours' counts and shares take in part of that weight.", "The empty d shell of Ba is projected on for the shares, and not for the counts.", "The d shell of Ba is wide enough to take in part of the neighbours' states, so its weight at the Fermi level can be too high.", "These states are calculated without spin–orbit coupling, which would split Ba 5p and In 5p."], "caution": "The crystal's structure or ground state is in some doubt; see the notes after the results.", "structure": {"cell": {"a": 6.732, "c": 18.637}, "sites": [["Ba", "4a", 0.1666, 0.1666, 0], ["Ba", "8b", 0.0723, 0.3446, 0.3902], ["In", "8b", 0.0821, 0.1718, 0.7933]], "relaxed_in": "r²SCAN", "starting_structure": "a guess, made by putting other elements into another crystal's structure, and relaxing or resizing it with learned potentials"}, "values": {"filled_shells": {"Ba 5p": {"electrons_per_atom": 6.0, "centre_eV": -14.31, "lower_mark_eV": -14.7, "upper_mark_eV": -14.0}, "In 5s": {"electrons_per_atom": 1.5, "centre_eV": -4.94, "lower_mark_eV": -6.0, "upper_mark_eV": -3.3}, "In 5p": {"electrons_per_atom": 3.1, "centre_eV": -0.95, "lower_mark_eV": -4.4, "upper_mark_eV": -0.2}}, "states_at_the_fermi_level_per_eV_per_atom": 0.85, "mean_states_per_eV_per_atom_in_ranges_from_the_fermi_level": {"−1.5 to 0 eV": 0.93, "−0.3 to 0 eV": 1.02, "0 to 0.3 eV": 0.82, "0 to 1.5 eV": 0.84}, "shares_at_the_fermi_level_percent": {"Ba 5d": 51, "In 5p": 42, "In 5s": 1, "the rest": 6}, "states_at_the_fermi_level_per_eV_per_atom_of_its_element": {"Ba 5d": 0.72, "In 5s": 0.014, "In 5p": 0.89}}, "ground_state": {"method": "r²SCAN", "program": "our DFT code", "energy_above_hull_meV_per_atom": 3, "magnetic_order": "ferromagnetic", "kind_of_order_is_decided_in_this_method": false}, "notes_on_the_results": {"notes": ["Within 1.5 eV of the Fermi level the density of states, per eV and atom and averaged over about 0.1 eV, is highest (1.29) at +1.30 eV. Within 1.5 eV of the Fermi level it is lowest (0.17) at +0.60 eV.", "The remaining notes are on the crystal's structure and ground state.", "Learned potentials relaxed some other structures of this formula and put them higher, and DFT didn't calculate them, so one may still be lower.", "The magnetic order is undecided, since the lowest states are too close to rank with confidence. DFT often gives a metal weak moments that the real one lacks, so this one's may not be real."]}, "run_times": {"this_property": ["Our DFT code, r²SCAN single point with density of states, 2 runs (20 atoms, 108 k-points, 400-point k-mesh for the density of states, spin-polarised): 4.2 to 6.9 min each on 16 vCPUs (AMD EPYC).", "Of these, the runs added for the analysis of the shells (methods run: r²SCAN) used 68 vCPU-minutes.", "Of these, the runs added for the analysis of the Fermi level (methods run: r²SCAN) used 1.8 vCPU-hours.", "A calculation may also rest on runs that weren't added for it."]}}